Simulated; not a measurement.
{"formula": "Sr3ReH7", "space_group": "P6_3/mmc", "property": "band gap", "method": {"name": "HSE06, without phonons or spin–orbit coupling, but for the values that name the coupling", "program": "dft", "known_error": "In our tests on 150 semiconductors to which it gave 1 to 4 eV, HSE06 missed the measured gap by 0.3 eV on average, and was up to about 1 eV too narrow in ionic ones."}, "notes": ["The change that spin–orbit coupling makes to the gap is from HSE06 made self-consistent with it.", "In our tests on 16 gaps under 4 eV, HSE06 with the coupling was 0.2 eV narrower than measured on average, and it can be 1 eV narrower in an ionic crystal."], "values": {"band_gap_eV": 1.72, "gap_type": "indirect", "valence_top_at": "Γ", "conduction_bottom_at": "M", "least_direct_gap_eV": 1.82, "least_direct_gap_at": "M", "band_gap_with_spin_orbit_eV": 1.5, "least_direct_gap_with_spin_orbit_eV": 1.69}, "structure": {"cell": {"a": 5.494, "c": 12.96}, "sites": [["Sr", "2b", 0, 0, 0.25], ["Sr", "4f", "1/3", "2/3", 0.0624], ["Re", "2a", 0, 0, 0], ["H", "2c", "1/3", "2/3", 0.25], ["H", "12k", 0.1511, 0.3022, 0.5834]], "relaxed_in": "r²SCAN", "starting_structure": "a guess, made by putting other elements into another crystal's structure, and relaxing or resizing it with learned potentials"}, "ground_state": {"method": "r²SCAN", "program": "dft", "energy_above_hull_meV_per_atom": 44, "band_gap_eV": 1.03, "band_gap_with_spin_orbit_eV": 0.85, "magnetic_order": "none"}, "run_times": {"this_property": ["HSE06 single point with band energies, 2 runs (22 atoms): 22 s (18 k-points, bands at 1 k-point) and 28 s (75 k-points, bands at 5 k-points) on 16 vCPUs (Intel Xeon).", "HSE06+SOC single point with band energies (22 atoms, 18 k-points, bands at 1 k-point): 1.9 min on 16 vCPUs (Intel Xeon).", "Together these used 44 vCPU-minutes."]}}